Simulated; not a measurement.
{"formula": "CuMnCrSe4", "space_group": "Imma", "property": "orbital make-up of the electronic states", "method": {"name": "r²SCAN, with Löwdin's projections of the states", "program": "our DFT code", "known_error": "In our tests on 61 crystals, our DFT code and VASP agreed within 0.05 eV on a centre and 1 point on a share nine times in ten, but another choice of orbitals often changes a share by 10 to 60% of itself, and typically moves a centre by 0.1 eV, or by 0.3 for an early metal's d and 0.7 for a metal's p."}, "notes": ["Our DFT code projects the states on free atoms' orbitals, made orthogonal by Löwdin's method, and our own script averages over energy, so counts and shares are approximate.", "A shell's centre is the mean energy of the middle 80% of its filled states, over all its element's atoms, and its marks are the means around their 10% and 90% points. Its count includes its share of the bonds, so a formally empty shell has one too.", "Energies are from the Fermi level, and states are counted down to −12 eV, or −17 for Cr 3d and Se 4p. A shell may have gaps between its marks, so its centre is a mean and needn't be a level. Weight in a distant band can pull a mark far out, and the centre too.", "Densities of states are of both spins, and are converged to about 5%, except beside narrow peaks and in dips. Those at the Fermi level are averaged over about 0.1 eV, so beside a steep edge they take in its tail.", "The rest of the states lies in shells that aren't named, such as most elements' outer s, or in no orbital, as between the atoms. Most metals' empty p shells aren't projected on, so their neighbours' counts and shares take in part of that weight.", "These states are calculated without spin–orbit coupling, which would split Se 4p.", "The remaining notes are on the crystal's structure and ground state.", "Without a U, r²SCAN can turn an insulating sulfide or selenide with moments into a metal, as r²SCAN did GaV₄S₈ in our tests, though most such metals had no gap in HSE06 either.", "r²SCAN can give a metal moments that are too large, or that the real one lacks, and can choose the wrong order."], "structure": {"cell": {"a": 7.415, "b": 7.343, "c": 10.34}, "sites": [["Cu", "4e", 0, 0.25, 0.6215], ["Mn", "4c", 0.25, 0.25, 0.25], ["Cr", "4a", 0, 0, 0], ["Se", "8h", 0, 0.0137, 0.2442], ["Se", "8i", 0.2331, 0.25, 0.0073]], "relaxed_in": "r²SCAN", "starting_structure": "a guess, made by putting other elements into another crystal's structure, and relaxing or resizing it with learned potentials"}, "values": {"filled_shells": {"Cu 3d": {"electrons_per_atom": 9.7, "centre_eV": -2.38, "lower_mark_eV": -3.9, "upper_mark_eV": -1.2}, "Mn 3d": {"electrons_per_atom": 5.3, "centre_eV": -3.58, "lower_mark_eV": -4.9, "upper_mark_eV": -1.9}, "Cr 3d": {"electrons_per_atom": 4.7, "centre_eV": -2.36, "lower_mark_eV": -5.0, "upper_mark_eV": -1.1}, "Se 4p": {"electrons_per_atom": 4.7, "centre_eV": -3.32, "lower_mark_eV": -5.4, "upper_mark_eV": -1.1}}, "states_at_the_fermi_level_per_eV_per_atom": 0.29, "mean_states_per_eV_per_atom_in_ranges_from_the_fermi_level": {"−1.5 to 0 eV": 0.6, "−0.3 to 0 eV": 0.32, "0 to 0.3 eV": 0.26, "0 to 1.5 eV": 0.34}, "shares_at_the_fermi_level_percent": {"Se 4p": 64, "Cu 3d": 14, "Mn 3d": 12, "Cr 3d": 6, "the rest": 5}, "states_at_the_fermi_level_per_eV_per_atom_of_its_element": {"Cu 3d": 0.28, "Mn 3d": 0.24, "Cr 3d": 0.12, "Se 4p": 0.32}}, "ground_state": {"method": "r²SCAN", "program": "our DFT code", "energy_above_hull_meV_per_atom": 0, "magnetic_order": "ferromagnetic"}, "notes_on_the_results": {"notes": ["Within 1.5 eV of the Fermi level the density of states, per eV and atom and averaged over about 0.1 eV, is highest (1.22) at the lower end of that range. Within 1.5 eV of the Fermi level it is lowest (0.22) at +0.40 eV."]}, "run_times": {"this_property": ["Our DFT code, r²SCAN single point with density of states (14 atoms, 7×7×7 k-mesh, 13×13×13 k-mesh for the density of states, spin-polarised): 3.2 min on 16 vCPUs (AMD EPYC)."]}}